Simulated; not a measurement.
{"series": "N₂ molecules in amorphous In–Ga–Zn oxides with Ga:Zn = 1:2", "what_changes": "In's share of the cations, and the rate of cooling where the members' names differ in it", "about": "These values are gathered from the members' own records, and the series may have further members that aren't given here. A pair of members is compared in the methods that have both. The methods disagree on it if two put it in opposite orders, each by more than any stated margin, and it's otherwise too close to tell if one is within that margin. Signs are counted likewise. A percentage is null where the mean size is within the margin. Agreement between methods doesn't show that they're right.", "quantities": [{"quantity": "the mean over sites of the barrier of the lowest hop found at charge 0 (N₂ moves to another place), in eV", "methods_and_checks": ["Plane-wave PAW DFT in our DFT code, in periodic amorphous cells of about 72 metal atoms that a learned potential quenched and r²SCAN relaxed. r²SCAN found the structures, and the hybrids are single points there. DD-PBE0 has 1/ε∞ of exact exchange, and HISS is a double range-separated hybrid. Each site is an O that was chosen beside its cell's widest void. \"HSE06, relaxed\" is no single point, but has each structure converged again in HSE06. At each charge DFT relaxed starting structures about the site. Where a first round of those gave a form of the wanted sort, with an even number of electrons, a learned potential proposed more. The lowest form of that sort was taken, which needn't be the lowest in the cell. Where hops were searched, it then settled, step by step, into any lower minimum that it reaches with its charge kept, either over less than 0.2 eV or, if that minimum is no hop away, by a way no higher than its lowest hop. The film wasn't annealed about it. Only whole, neutral N₂ was searched. The first starts lay within about 3.5 Å of the chosen O, and were followed wherever they relaxed to. No dispersion correction was added, which would lower a molecule's energy in the film. Its turning and rattling are treated as harmonic vibrations, which is crude in a wide void. A hop moves the defect by over 1.5 Å, or changes which anions are bonded to each other. It keeps its charge all the way, and in r²SCAN has a barrier back of at least 0.15 eV. Ways on which the charge leaves for a band weren't aimed at, and don't count. A hop may only cross the void that it's in, and leaving that can take several times as much, so the lowest doesn't show how mobile it is. It starts beside its cell's widest void, so the barriers to leaving that are probably higher than those between narrower places. A hop's barrier is r²SCAN's highest saddle over the start, with no zero-point energy or correction for images. Where it has several, those within 0.1 eV of that one were tested too, and some lower ones, as where its prefactor is large. Its rate adds the waiting time over any of them that lengthens the wait by a quarter or more in some method. An untested one may still be the slowest. A rate is along that one way, and counts no time in any minimum but the start. A hop's end may fall further. A single hop may be undone, so these aren't the activation energies of diffusion. A hop is a site's lowest of its sort in r²SCAN, even where the defect would sooner ionise. A site has no value where none of that sort was converged, and may have none where its search suggests a lower one, so those that have one needn't be typical. Nor has it one in a method in which the hop is shallow, with a filled level at its start or a counted saddle over the conduction edge or within 0.3 eV of it. Of a site's hops that end with the same sort of bonds among anions, only the lowest counts, and none does where a lower way was left unjoined. Two sites that lead to one form and hop count once. The methods share their sites, so they can agree on a difference that is only the sites' scatter. At 14 sites of seven such defects in two compositions, r²SCAN's search was repeated with about twice the starts and paths. Two, of F and Cl in an O's place, found lower starts and hadn't ended. Of the others' 14 lowest barriers, eight stayed within 0.05 eV, and six fell, by 3 to 23%, so a lower hop is often missed. Converged again in cells four times as large, in r²SCAN at the lower cutoff, 13 barriers moved by 0.06 eV (root mean square; 4% of their mean), and one of them by about 20%. Another, which moves 26 atoms, didn't converge there. At the same structures, 94 r²SCAN barriers, none of them O₂'s, differed in VASP by 0.05 eV (root mean square; 4% of their mean), and the oxide ion's by 9%. Against the RPA at the same structures, 131 barriers of F, Cl, N₂ and the oxide ion differed by 8% in r²SCAN, 4% in HSE06, 5% in DD-PBE0 and 14% in HISS (root mean squares, over their mean of 1.3 eV). These defects' prefactors weren't tested, and nor was the harmonic approximation. We know of no measured barrier or rate that is surely this defect's, so these values are unchecked."], "members": [{"member": "In:Ga:Zn = 0:1:2, cooled at 30 K/ps", "note": "Over 6 of 7 sites, with a standard error of about 0.18.", "r²SCAN": 1.49, "HSE06": 1.6, "DD-PBE0": 1.62, "HISS": 1.68, "HSE06, relaxed": 1.6}, {"member": "In:Ga:Zn = 1:1:2, cooled at 30 K/ps", "note": "Over 8 of 8 sites, with a standard error of about 0.22.", "r²SCAN": 1.87, "HSE06": 1.97, "DD-PBE0": 1.97, "HISS": 2.04, "HSE06, relaxed": 1.96}, {"member": "In:Ga:Zn = 2:1:2, cooled at 10 K/ps", "note": "Over 6 of 7 sites, with a standard error of about 0.27.", "r²SCAN": 1.29, "HSE06": 1.34, "DD-PBE0": 1.34, "HISS": 1.4, "HSE06, relaxed": 1.36}, {"member": "In:Ga:Zn = 3:1:2, cooled at 10 K/ps", "note": "Over 6 of 7 sites, with a standard error of about 0.35.", "r²SCAN": 1.68, "HSE06": 1.67, "DD-PBE0": 1.66, "HISS": 1.64, "HSE06, relaxed": 1.67}], "agreement": {"margin": 0.49, "all methods": {"on_each_member's_sign": {"agree": 4, "disagree": 0}, "on_each_pair's_order": {"agree": 1, "disagree": 0, "too_close_to_tell": 5}}, "HSE06 against r²SCAN": {"on_each_member's_sign": {"agree": 4, "disagree": 0}, "on_each_pair's_order": {"agree": 1, "disagree": 0, "too_close_to_tell": 5}, "mean_difference": 0.0625, "mean_absolute_difference_as_percent_of_the_mean_size": 4.3, "mean_absolute_difference_in_changes_between_members_as_percent_of_their_mean_size": null}, "DD-PBE0 against r²SCAN": {"on_each_member's_sign": {"agree": 4, "disagree": 0}, "on_each_pair's_order": {"agree": 1, "disagree": 0, "too_close_to_tell": 5}, "mean_difference": 0.065, "mean_absolute_difference_as_percent_of_the_mean_size": 4.7, "mean_absolute_difference_in_changes_between_members_as_percent_of_their_mean_size": null}, "HISS against r²SCAN": {"on_each_member's_sign": {"agree": 4, "disagree": 0}, "on_each_pair's_order": {"agree": 1, "disagree": 0, "too_close_to_tell": 5}, "mean_difference": 0.107, "mean_absolute_difference_as_percent_of_the_mean_size": 8.1, "mean_absolute_difference_in_changes_between_members_as_percent_of_their_mean_size": null}, "HSE06, relaxed against r²SCAN": {"on_each_member's_sign": {"agree": 4, "disagree": 0}, "on_each_pair's_order": {"agree": 1, "disagree": 0, "too_close_to_tell": 5}, "mean_difference": 0.065, "mean_absolute_difference_as_percent_of_the_mean_size": 4.4, "mean_absolute_difference_in_changes_between_members_as_percent_of_their_mean_size": null}}}, {"quantity": "the mean over sites of log10 of the rate per second of the lowest hop found at charge 0 (N₂ moves to another place), at 400 °C", "methods_and_checks": ["Plane-wave PAW DFT in our DFT code, in periodic amorphous cells of about 72 metal atoms that a learned potential quenched and r²SCAN relaxed. r²SCAN found the structures, and the hybrids are single points there. DD-PBE0 has 1/ε∞ of exact exchange, and HISS is a double range-separated hybrid. Each site is an O that was chosen beside its cell's widest void. \"HSE06, relaxed\" is no single point, but has each structure converged again in HSE06. At each charge DFT relaxed starting structures about the site. Where a first round of those gave a form of the wanted sort, with an even number of electrons, a learned potential proposed more. The lowest form of that sort was taken, which needn't be the lowest in the cell. Where hops were searched, it then settled, step by step, into any lower minimum that it reaches with its charge kept, either over less than 0.2 eV or, if that minimum is no hop away, by a way no higher than its lowest hop. The film wasn't annealed about it. Only whole, neutral N₂ was searched. The first starts lay within about 3.5 Å of the chosen O, and were followed wherever they relaxed to. No dispersion correction was added, which would lower a molecule's energy in the film. Its turning and rattling are treated as harmonic vibrations, which is crude in a wide void. A hop moves the defect by over 1.5 Å, or changes which anions are bonded to each other. It keeps its charge all the way, and in r²SCAN has a barrier back of at least 0.15 eV. Ways on which the charge leaves for a band weren't aimed at, and don't count. A hop may only cross the void that it's in, and leaving that can take several times as much, so the lowest doesn't show how mobile it is. It starts beside its cell's widest void, so the barriers to leaving that are probably higher than those between narrower places. A hop's barrier is r²SCAN's highest saddle over the start, with no zero-point energy or correction for images. Where it has several, those within 0.1 eV of that one were tested too, and some lower ones, as where its prefactor is large. Its rate adds the waiting time over any of them that lengthens the wait by a quarter or more in some method. An untested one may still be the slowest. A rate is along that one way, and counts no time in any minimum but the start. A hop's end may fall further. A single hop may be undone, so these aren't the activation energies of diffusion. A hop is a site's lowest of its sort in r²SCAN, even where the defect would sooner ionise. A site has no value where none of that sort was converged, and may have none where its search suggests a lower one, so those that have one needn't be typical. Nor has it one in a method in which the hop is shallow, with a filled level at its start or a counted saddle over the conduction edge or within 0.3 eV of it. Of a site's hops that end with the same sort of bonds among anions, only the lowest counts, and none does where a lower way was left unjoined. Rates are from harmonic transition-state theory with quantum modes and no thermal expansion, times Skodje and Truhlar's tunnelling factor for a parabolic barrier. A prefactor is one saddle's rate divided by exp(−barrier/kT), so it includes the zero-point energy, which the barrier leaves out. Every method's rate has r²SCAN's prefactor, in which any other mode within 15 cm⁻¹ of zero counts as 15. Two sites that lead to one form and hop count once. The methods share their sites, so they can agree on a difference that is only the sites' scatter. At 14 sites of seven such defects in two compositions, r²SCAN's search was repeated with about twice the starts and paths. Two, of F and Cl in an O's place, found lower starts and hadn't ended. Of the others' 14 lowest barriers, eight stayed within 0.05 eV, and six fell, by 3 to 23%, so a lower hop is often missed. Converged again in cells four times as large, in r²SCAN at the lower cutoff, 13 barriers moved by 0.06 eV (root mean square; 4% of their mean), and one of them by about 20%. Another, which moves 26 atoms, didn't converge there. At the same structures, 94 r²SCAN barriers, none of them O₂'s, differed in VASP by 0.05 eV (root mean square; 4% of their mean), and the oxide ion's by 9%. Against the RPA at the same structures, 131 barriers of F, Cl, N₂ and the oxide ion differed by 8% in r²SCAN, 4% in HSE06, 5% in DD-PBE0 and 14% in HISS (root mean squares, over their mean of 1.3 eV). These defects' prefactors weren't tested, and nor was the harmonic approximation. We know of no measured barrier or rate that is surely this defect's, so these values are unchecked."], "members": [{"member": "In:Ga:Zn = 0:1:2, cooled at 30 K/ps", "note": "Over 6 of 7 sites, with a standard error of about 1.62.", "r²SCAN": 0.7, "HSE06": -0.1, "DD-PBE0": -0.2, "HISS": -0.7, "HSE06, relaxed": -0.1}, {"member": "In:Ga:Zn = 1:1:2, cooled at 30 K/ps", "note": "Over 8 of 8 sites, with a standard error of about 1.70.", "r²SCAN": -1.3, "HSE06": -2.1, "DD-PBE0": -2.1, "HISS": -2.6, "HSE06, relaxed": -2.0}, {"member": "In:Ga:Zn = 2:1:2, cooled at 10 K/ps", "note": "Over 5 of 7 sites, with a standard error of about 2.42. Those that have it needn't be typical.", "r²SCAN": 3.4, "HSE06": 3.1, "DD-PBE0": 3.1, "HISS": 3.0, "HSE06, relaxed": 3.0}, {"member": "In:Ga:Zn = 3:1:2, cooled at 10 K/ps", "note": "Over 6 of 7 sites, with a standard error of about 2.87.", "r²SCAN": -0.4, "HSE06": -0.4, "DD-PBE0": -0.3, "HISS": -0.1, "HSE06, relaxed": -0.4}], "agreement": {"margin": 4.06, "all methods": {"on_each_member's_sign": {"agree": 0, "disagree": 0, "too_close_to_tell": 4}, "on_each_pair's_order": {"agree": 1, "disagree": 0, "too_close_to_tell": 5}}, "HSE06 against r²SCAN": {"on_each_member's_sign": {"agree": 0, "disagree": 0, "too_close_to_tell": 4}, "on_each_pair's_order": {"agree": 1, "disagree": 0, "too_close_to_tell": 5}, "mean_difference": -0.475, "mean_absolute_difference_as_percent_of_the_mean_size": null, "mean_absolute_difference_in_changes_between_members_as_percent_of_their_mean_size": null}, "DD-PBE0 against r²SCAN": {"on_each_member's_sign": {"agree": 0, "disagree": 0, "too_close_to_tell": 4}, "on_each_pair's_order": {"agree": 1, "disagree": 0, "too_close_to_tell": 5}, "mean_difference": -0.475, "mean_absolute_difference_as_percent_of_the_mean_size": null, "mean_absolute_difference_in_changes_between_members_as_percent_of_their_mean_size": null}, "HISS against r²SCAN": {"on_each_member's_sign": {"agree": 0, "disagree": 0, "too_close_to_tell": 4}, "on_each_pair's_order": {"agree": 1, "disagree": 0, "too_close_to_tell": 5}, "mean_difference": -0.7, "mean_absolute_difference_as_percent_of_the_mean_size": null, "mean_absolute_difference_in_changes_between_members_as_percent_of_their_mean_size": null}, "HSE06, relaxed against r²SCAN": {"on_each_member's_sign": {"agree": 0, "disagree": 0, "too_close_to_tell": 4}, "on_each_pair's_order": {"agree": 1, "disagree": 0, "too_close_to_tell": 5}, "mean_difference": -0.475, "mean_absolute_difference_as_percent_of_the_mean_size": null, "mean_absolute_difference_in_changes_between_members_as_percent_of_their_mean_size": null}}}, {"quantity": "the mean over sites of the formation energy at charge 0, in eV", "methods_and_checks": ["Plane-wave PAW DFT in our DFT code, in periodic amorphous cells of about 72 metal atoms that a learned potential quenched and r²SCAN relaxed. r²SCAN found the structures, and the hybrids are single points there. DD-PBE0 has 1/ε∞ of exact exchange, and HISS is a double range-separated hybrid. Each site is an O that was chosen beside its cell's widest void. \"HSE06, relaxed\" is no single point, but has each structure converged again in HSE06. At each charge DFT relaxed starting structures about the site. Where a first round of those gave a form of the wanted sort, with an even number of electrons, a learned potential proposed more. The lowest form of that sort was taken, which needn't be the lowest in the cell. Where hops were searched, it then settled, step by step, into any lower minimum that it reaches with its charge kept, either over less than 0.2 eV or, if that minimum is no hop away, by a way no higher than its lowest hop. The film wasn't annealed about it. Only whole, neutral N₂ was searched. The first starts lay within about 3.5 Å of the chosen O, and were followed wherever they relaxed to. No dispersion correction was added, which would lower a molecule's energy in the film. Its turning and rattling are treated as harmonic vibrations, which is crude in a wide void. A formation energy counts from the free molecule at rest. A site that has no such form, as one that traps nothing, has no value. Two sites that lead to one form count once. The methods share their sites, so they can agree on a difference that is only the sites' scatter. At 30 sites of ten such defects in three compositions, r²SCAN's search was repeated with up to twice the starts and other random shakes. Of their 55 forms, 51 kept their energy within 0.05 eV. The other four differed by 0.3 to 0.5 eV (20 to 35% of r²SCAN's mean gap), two each way, so a search can miss a lower form. In cells four times as large, relaxed again in r²SCAN at the lower cutoff and with no new search, 55 formation energies moved by 0.13 eV, and 39 levels by 0.12 (root mean squares; both about 9% of that gap). Those of charged added O, of two holes and of two trapped electrons moved by up to 0.5. At the same structures, 16 r²SCAN levels differed in VASP by 0.04 eV, and 47 formation energies by 0.08 (root mean squares; 3 and 6% of that gap). No energy or level of this defect in an amorphous film was compared with a measurement, so those and their trends with composition are unchecked."], "members": [{"member": "In:Ga:Zn = 0:1:2, cooled at 30 K/ps", "note": "Over 7 of 7 sites, with a standard error of about 0.11. Hops were searched at 7 sites, which lets a form settle lower.", "r²SCAN": 0.26, "HSE06": 0.59, "DD-PBE0": 0.55, "HISS": 0.48, "HSE06, relaxed": 0.59}, {"member": "In:Ga:Zn = 1:1:2, cooled at 30 K/ps", "note": "Over 8 of 8 sites, with a standard error of about 0.16. Hops were searched at 8 sites, which lets a form settle lower.", "r²SCAN": 0.73, "HSE06": 1.08, "HISS": 0.94, "HSE06, relaxed": 1.08}, {"member": "In:Ga:Zn = 2:1:2, cooled at 10 K/ps", "note": "Over 6 of 7 sites, with a standard error of about 0.19. Hops were searched at 7 sites, which lets a form settle lower.", "r²SCAN": 0.85, "HSE06": 1.23, "DD-PBE0": 1.2, "HISS": 1.09, "HSE06, relaxed": 1.21}, {"member": "In:Ga:Zn = 3:1:2, cooled at 10 K/ps", "note": "Over 7 of 7 sites, with a standard error of about 0.27. Hops were searched at 7 sites, which lets a form settle lower."}]}]}